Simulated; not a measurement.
{"series": "Paramagnetic pairs with Ti on a site of Hf in hafnon, HfSiO₄, at the charge -3", "what_changes": "its partner (a small v is a vacancy)", "about": "These values are gathered from the members' own records, and the series may have further members that aren't given here. A pair of members is compared in the methods that have both. The methods disagree on it if two put it in opposite orders, each by more than any stated margin, and it's otherwise too close to tell if one is within that margin. Signs are counted likewise. A percentage is null where the mean size is within the margin. Agreement between methods doesn't show that they're right.", "quantities": [{"quantity": "the principal hyperfine coupling of ¹⁷⁷Hf, for the shell and along the axis where it's largest in HSE06, in MHz", "methods_and_checks": ["These are calculated by DFT in VASP, in HSE06, a dielectric-dependent PBE0, r²SCAN and PBEsol, all at HSE06's static structure, with no spin–orbit coupling. Even in the hybrids, a small isotropic part can be off by tens of per cent or more for that reason, as each record's tests on radicals show. Each cell has one k-point. For the same spin density a coupling goes as 1/S. Against measured couplings, HSE06's median error in size was 7% for nuclei other than transition-metal guests' own, which passed our check, and 39% for those, which missed it: d³ and d⁵ ions were too small, and the d⁷ and d⁸ ions of Co, Ni and Cu too large."], "members": [{"member": "P_Si, S = 1", "note": "the PAW file's error in its metal's a is large", "HSE06": 5.02, "DD-PBE0": 4.94, "r²SCAN": 4.89, "PBEsol": 6.37}, {"member": "v_Si, S = 1/2", "HSE06": -12.4, "DD-PBE0": -12.3, "r²SCAN": -12.1, "PBEsol": -9.74}], "agreement": {"margin": 1.0, "all methods": {"on_each_member's_sign": {"agree": 2, "disagree": 0}, "on_each_pair's_order": {"agree": 1, "disagree": 0}}, "DD-PBE0 against HSE06": {"on_each_member's_sign": {"agree": 2, "disagree": 0}, "on_each_pair's_order": {"agree": 1, "disagree": 0}, "mean_difference": 0.01, "mean_absolute_difference_as_percent_of_the_mean_size": 1.0, "mean_absolute_difference_in_changes_between_members_as_percent_of_their_mean_size": 1.0}, "r²SCAN against HSE06": {"on_each_member's_sign": {"agree": 2, "disagree": 0}, "on_each_pair's_order": {"agree": 1, "disagree": 0}, "mean_difference": 0.085, "mean_absolute_difference_as_percent_of_the_mean_size": 2.5, "mean_absolute_difference_in_changes_between_members_as_percent_of_their_mean_size": 2.5}, "PBEsol against HSE06": {"on_each_member's_sign": {"agree": 2, "disagree": 0}, "on_each_pair's_order": {"agree": 1, "disagree": 0}, "mean_difference": 2.01, "mean_absolute_difference_as_percent_of_the_mean_size": 23.0, "mean_absolute_difference_in_changes_between_members_as_percent_of_their_mean_size": 7.5}}}, {"quantity": "the principal hyperfine coupling of ¹⁷O, for the shell and along the axis where it's largest in HSE06, in MHz", "methods_and_checks": ["These are calculated by DFT in VASP, in HSE06, a dielectric-dependent PBE0, r²SCAN and PBEsol, all at HSE06's static structure, with no spin–orbit coupling. Even in the hybrids, a small isotropic part can be off by tens of per cent or more for that reason, as each record's tests on radicals show. Each cell has one k-point. For the same spin density a coupling goes as 1/S. Against measured couplings, HSE06's median error in size was 7% for nuclei other than transition-metal guests' own, which passed our check, and 39% for those, which missed it: d³ and d⁵ ions were too small, and the d⁷ and d⁸ ions of Co, Ni and Cu too large."], "members": [{"member": "P_Si, S = 1", "note": "the PAW file's error in its metal's a is large", "HSE06": -16.2, "DD-PBE0": -16.1, "r²SCAN": -19.5, "PBEsol": -19.6}, {"member": "v_Si, S = 1/2", "HSE06": -326.0, "DD-PBE0": -329.0, "r²SCAN": -372.0, "PBEsol": -272.0}], "agreement": {"margin": 1.0, "all methods": {"on_each_member's_sign": {"agree": 2, "disagree": 0}, "on_each_pair's_order": {"agree": 1, "disagree": 0}}, "DD-PBE0 against HSE06": {"on_each_member's_sign": {"agree": 2, "disagree": 0}, "on_each_pair's_order": {"agree": 1, "disagree": 0}, "mean_difference": -1.45, "mean_absolute_difference_as_percent_of_the_mean_size": 0.9, "mean_absolute_difference_in_changes_between_members_as_percent_of_their_mean_size": 1.0}, "r²SCAN against HSE06": {"on_each_member's_sign": {"agree": 2, "disagree": 0}, "on_each_pair's_order": {"agree": 1, "disagree": 0}, "mean_difference": -24.6, "mean_absolute_difference_as_percent_of_the_mean_size": 14.4, "mean_absolute_difference_in_changes_between_members_as_percent_of_their_mean_size": 13.8}, "PBEsol against HSE06": {"on_each_member's_sign": {"agree": 2, "disagree": 0}, "on_each_pair's_order": {"agree": 1, "disagree": 0}, "mean_difference": 25.3, "mean_absolute_difference_as_percent_of_the_mean_size": 16.8, "mean_absolute_difference_in_changes_between_members_as_percent_of_their_mean_size": 18.5}}}, {"quantity": "the principal hyperfine coupling of ²⁹Si, for the shell and along the axis where it's largest in HSE06, in MHz", "methods_and_checks": ["These are calculated by DFT in VASP, in HSE06, a dielectric-dependent PBE0, r²SCAN and PBEsol, all at HSE06's static structure, with no spin–orbit coupling. Even in the hybrids, a small isotropic part can be off by tens of per cent or more for that reason, as each record's tests on radicals show. Each cell has one k-point. For the same spin density a coupling goes as 1/S. Against measured couplings, HSE06's median error in size was 7% for nuclei other than transition-metal guests' own, which passed our check, and 39% for those, which missed it: d³ and d⁵ ions were too small, and the d⁷ and d⁸ ions of Co, Ni and Cu too large."], "members": [{"member": "P_Si, S = 1", "note": "the PAW file's error in its metal's a is large", "HSE06": -6.26, "DD-PBE0": -6.09, "r²SCAN": -7.41, "PBEsol": -8.22}, {"member": "v_Si, S = 1/2", "HSE06": -32.6, "DD-PBE0": -32.3, "r²SCAN": -35.0, "PBEsol": -36.0}], "agreement": {"margin": 1.0, "all methods": {"on_each_member's_sign": {"agree": 2, "disagree": 0}, "on_each_pair's_order": {"agree": 1, "disagree": 0}}, "DD-PBE0 against HSE06": {"on_each_member's_sign": {"agree": 2, "disagree": 0}, "on_each_pair's_order": {"agree": 1, "disagree": 0}, "mean_difference": 0.235, "mean_absolute_difference_as_percent_of_the_mean_size": 1.2, "mean_absolute_difference_in_changes_between_members_as_percent_of_their_mean_size": 0.5}, "r²SCAN against HSE06": {"on_each_member's_sign": {"agree": 2, "disagree": 0}, "on_each_pair's_order": {"agree": 1, "disagree": 0}, "mean_difference": -1.77, "mean_absolute_difference_as_percent_of_the_mean_size": 9.1, "mean_absolute_difference_in_changes_between_members_as_percent_of_their_mean_size": 4.7}, "PBEsol against HSE06": {"on_each_member's_sign": {"agree": 2, "disagree": 0}, "on_each_pair's_order": {"agree": 1, "disagree": 0}, "mean_difference": -2.68, "mean_absolute_difference_as_percent_of_the_mean_size": 13.8, "mean_absolute_difference_in_changes_between_members_as_percent_of_their_mean_size": 5.5}}}]}